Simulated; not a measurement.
{"material": "Cmcm NiB(111) on P-4m2 Ga₂AsP(100) [zincblende (110)]", "family": "metals on semiconductors and insulators", "design": {"substrate": "Ga2AsP", "film": "NiB", "fit": 1}, "method": "One abrupt interface between two stoichiometric slabs in vacuum, at 0 K, with the film strained to the substrate. Indices are on the axes of each space group's standard setting. Each crystal was relaxed beforehand in r²SCAN+rVV10 in VASP. The learned potential PET-MAD ranked its faces and endings, and with D3 chose the arrangement, and but for magnetic metals and some other magnets set the film's thinning and inner displacements and each slab's far face, which DFT holds as they are. r²SCAN+rVV10 in our DFT code (PAW, 480 eV, dipole correction) relaxed up to 6 Å on each side of the interface, and the same atoms of each slab alone, for up to three pairs of endings. The values are those of the pair with the highest work of separation less the cost of its two cuts, which is the potential's less what the bare slabs gain in DFT. Band edges are those of the unstrained bulk crystals in HSE06, plus any spin–orbit shift from r²SCAN in VASP, lined up by the atoms' potentials in each slab's middle, and followed to the interface along any field there.", "check_against_measurements": {"summary": "The barriers were compared with published measurements on 249 pairs, whatever face was measured and with a pair's two barriers related by its measured gap, and were 0.45 eV off for electrons and 0.53 for holes (root mean square), with the largest misses on wide gaps. Their differences between two substrates under one metal beat predicting none, though for electrons only narrowly without the gaps of over 5 eV, but those between two metals on one substrate didn't: they were 0.44 eV off against 0.38, though 70% of those measured at 0.2 eV or more had the right sign. The works were compared with those of 62 pairs, mostly from liquid drops on ceramics or glass and then raised by 28% (the median by which the solid metals' calculated surface energies exceed their liquids' measured surface tensions), and were 0.76 J/m² too high on average, most of all on nitrides, SiC and diamond, and their differences were worse than predicting none (1.04 against 0.54 J/m²). The dipole is unchecked. Where two metals' barriers were calculated to differ by 0.65 eV or more, the measured difference was typically a third of that, so a ranking of metals is the calculation's, and may not hold in real contacts. The 25 electron barriers that were calculated at 0.6 eV or less, with 1.5 eV or more for holes, were 0.5 eV too low on average. About a fifth of the library was added after this comparison: most of its magnets, ordered alloys and semimetals, every crystal of over 24 atoms, and those with Pr, Nd or a noble gas. Eleven electron barriers with those metals, seven of them Cr's, were then 0.77 eV off, or 0.43 without Cr on BN, which was 2.2 eV too low. Three more were stopped unfinished.", "properties": {"electron barrier": {"bar": "missed, with an error in a change of substrate of 0.63 eV, against a bar of 0.40 and 1.31 for predicting no change", "least_change_taken_as_resolved": "0.65 eV"}, "hole barrier": {"bar": "missed, with an error in a change of substrate of 0.80 eV, against a bar of 0.40 and 1.71 for predicting no change", "least_change_taken_as_resolved": "0.8 eV"}}, "failed": {"a barrier's change between two metals on one substrate": "an error of 0.44 eV, against a bar of 0.40 and 0.38 for predicting no change", "work of separation": "an error in a change of 1.04 J/m², against a bar of 0.45 and 0.54 for predicting no change"}}, "known_limit": "Against measurements of liquid metals on crystals with a gap, this method's works of separation did worse than predicting no change. They are those of ideal, clean faces, and can be many times the measured ones, above all on diamond, SiC and nitrides.", "warnings": ["Under this face, Ga₂AsP's ordered cell has planes with unlike shares of As and P, where a random alloy's are alike. So its bare levels and the values belong to this ordering and ending, and needn't be the alloy's.", "Ga₂AsP is a small ordered cell, which stands for a crystal whose mixed atoms are usually disordered. Its gap and band edges may differ from a random one's by a few tenths of an eV.", "Nothing tests how far the two crystals would react in time, or whether this interface could be grown. Other faces, endings or oxygen contents can give very different values."], "substrate": {"formula": "Ga2AsP", "space_group": "P-4m2", "lattice_lengths_A": [3.912, 3.912, 5.561], "face": "(100)", "cells_in_the_ending": 1, "outer_planes_before_relaxing": "GaP, GaAs at 2.0 Å", "on_the_relaxed_bare_face": "each element's outermost atom lies at a depth of 0.0 Å for P, 0.5 Å for Ga and 2.1 Å for As", "hse06_gap_eV": 1.76, "r2scan_rvv10_gap_without_spin_orbit_coupling_eV": 1.45, "spin_orbit_coupling_included": true, "bare_ionisation_energy_eV": 5.4, "bare_electron_affinity_eV": 3.64}, "film": {"formula": "NiB", "space_group": "Cmcm", "lattice_lengths_A": [2.908, 7.304, 2.959], "face": "(111)", "cells_in_the_ending": 1, "outer_planes_before_relaxing": "NiB, NiB at 0.6 Å, NiB at 2.1 Å, NiB at 2.6 Å", "on_the_relaxed_bare_face": "each element's outermost atom lies at a depth of 0.0 Å for B and 0.2 Å for Ni", "note": "The lattice lengths are the unstrained crystal's, and the bare levels the strained film's.", "bare_work_function_eV": 5.32}, "fit": "4 cells of NiB(111) on 3 of Ga₂AsP(100), with [1-10] along [010], in 65.3 Å² and 168 atoms; the film is strained by +4.4% and −0.7% in the plane and −1.2% along its normal", "values": {"electron_barrier_eV": 1.09, "hole_barrier_eV": 0.67, "work_of_separation_J_per_m2": 1.54, "shortest_distance_across_A": 1.94, "interface_dipole_eV": 0.59}, "standard_errors": {}, "definitions": {"electron_barrier_eV": "The substrate's conduction edge less the Fermi level.", "hole_barrier_eV": "The Fermi level less the substrate's valence edge.", "work_of_separation_J_per_m2": "The energy to part the interface into two relaxed slabs, with the film still strained.", "shortest_distance_across_A": "The shortest distance between an atom of the substrate and one of the film.", "interface_dipole_eV": "How far joining raises the film's levels against the substrate's, from where a common vacuum level puts them."}, "search": ["the learned potential PET-MAD, with D3's dispersion, relaxed 32 placings of 2 pairs of endings, and has a work of separation of 1.55 J/m² for this one", "Ga₂AsP ends, before relaxing and in one cell of its face, in GaP, GaAs at 2.0 Å", "NiB ends, before relaxing and in one cell of its face, in NiB, NiB at 0.6 Å, NiB at 2.1 Å, NiB at 2.6 Å", "Ga₂AsP's indices are on its ordered cell's axes, and its (100) is the (110) face of its parent zincblende"], "other_endings": ["in the same DFT with Ga₂AsP ending in GaAs, GaP at 2.0 Å, which ranks 0.27 J/m² behind: electron barrier 1.00 eV, hole barrier 0.76 eV, dipole +0.70 eV and work of separation 1.26 J/m², with a bare ionisation energy of 5.38 eV for Ga₂AsP and B–As nearest across (its joined cell's furthest atom, of Ni, moved 0.40 Å)"], "bonding": "shortest distance across 1.94 Å (B–P, the film's atom first); contacts within 1.17 times their covalent radii and 0.7 Å of both atoms' shortest: B–P 3.1 per nm² at 1.94–1.96 Å, B–Ga 3.1 per nm² at 2.12–2.30 Å, Ni–P 3.1 per nm² at 2.26–2.34 Å, Ni–Ga 6.1 per nm² at 2.38–2.73 Å", "structure": {"cell_A": [[3.912, 0.0, 0.0], [0.0, 16.683, 0.0], [0.0, 0.0, 48.0]], "symbols": "Ga As Ga P Ga As Ga P Ga As Ga P Ga As Ga P Ga As Ga P Ga As Ga P Ga As Ga P Ga As Ga P Ga As Ga P Ga As Ga P Ga As Ga P Ga As Ga P Ga As Ga P Ga As Ga P Ga As Ga P Ga As Ga P Ga As Ga P Ga As Ga P B Ni Ni B B Ni Ni B B Ni Ni B B Ni Ni B B Ni Ni B B Ni Ni B B Ni Ni B B Ni Ni B B Ni Ni B B Ni Ni B B Ni Ni B B Ni Ni B B Ni Ni B B Ni Ni B B Ni Ni B B Ni Ni B B Ni Ni B B Ni Ni B B Ni Ni B B Ni Ni B B Ni Ni B B Ni Ni B B Ni Ni B B Ni Ni B", "substrate_atoms": 72, "positions_from_the_learned_potential_A": [[1.96, 4.55, 7.75], [0.0, 0.17, 7.01], [0.01, 1.43, 9.13], [1.96, 2.78, 9.28], [1.96, 4.15, 11.23], [0.0, 0.04, 11.17], [0.0, 1.44, 13.16], [1.96, 2.78, 13.16], [1.96, 4.12, 15.12], [0.0, 0.0, 15.12], [0.0, 1.44, 17.07], [1.96, 2.78, 17.07], [1.96, 4.12, 19.03], [0.0, 0.0, 19.03], [0.0, 1.44, 20.98], [1.96, 2.78, 20.98], [1.96, 4.12, 22.94], [0.0, 0.0, 22.94], [3.89, 1.44, 24.92], [1.93, 2.82, 24.93], [1.87, 4.25, 26.85], [3.84, 16.56, 26.83], [3.62, 1.44, 28.6], [1.66, 2.78, 28.61], [1.96, 10.11, 7.75], [0.0, 5.73, 7.01], [0.01, 7.0, 9.13], [1.96, 8.34, 9.28], [1.96, 9.71, 11.23], [0.0, 5.6, 11.17], [0.0, 7.0, 13.16], [1.96, 8.34, 13.16], [1.96, 9.68, 15.12], [0.0, 5.56, 15.12], [0.0, 7.0, 17.07], [1.96, 8.34, 17.07], [1.96, 9.68, 19.03], [0.0, 5.56, 19.03], [0.0, 7.0, 20.98], [1.96, 8.34, 20.98], [1.96, 9.68, 22.94], [0.0, 5.56, 22.94], [0.01, 6.98, 24.91], [1.97, 8.29, 24.84], [2.09, 9.67, 26.7], [3.84, 5.69, 26.97], [0.03, 7.16, 28.94], [1.98, 8.66, 28.85], [1.96, 15.67, 7.75], [0.0, 11.29, 7.01], [0.01, 12.56, 9.13], [1.96, 13.91, 9.28], [1.96, 15.27, 11.23], [0.0, 11.16, 11.17], [0.0, 12.56, 13.16], [1.96, 13.9, 13.16], [1.96, 15.24, 15.12], [0.0, 11.12, 15.12], [0.0, 12.56, 17.07], [1.96, 13.9, 17.07], [1.96, 15.24, 19.03], [0.0, 11.12, 19.03], [0.0, 12.56, 20.98], [1.96, 13.9, 20.98], [1.96, 15.24, 22.94], [0.0, 11.12, 22.94], [0.0, 12.57, 24.86], [1.95, 13.88, 24.88], [1.91, 15.16, 26.87], [0.14, 11.04, 26.75], [0.18, 12.22, 28.84], [2.12, 13.61, 28.69], [0.67, 5.84, 40.99], [0.69, 7.98, 40.82], [2.67, 6.33, 40.51], [1.66, 4.45, 40.55], [1.76, 7.73, 39.15], [0.74, 5.78, 38.91], [3.69, 8.28, 38.52], [2.71, 6.35, 38.4], [1.8, 5.45, 37.13], [1.76, 7.69, 37.0], [3.77, 5.99, 36.58], [3.72, 8.24, 36.42], [2.82, 7.33, 35.17], [1.8, 5.41, 35.02], [0.88, 7.88, 34.59], [3.78, 5.97, 34.47], [2.9, 5.04, 33.24], [2.86, 7.31, 33.06], [0.96, 5.61, 32.71], [0.9, 7.84, 32.4], [0.04, 6.8, 31.19], [2.96, 4.95, 31.16], [2.01, 7.23, 30.69], [1.02, 5.4, 30.64], [1.65, 10.01, 40.99], [1.66, 12.15, 40.82], [3.65, 10.5, 40.51], [2.64, 8.62, 40.55], [2.74, 11.9, 39.15], [1.71, 9.95, 38.91], [0.76, 12.45, 38.52], [3.68, 10.52, 38.4], [2.77, 9.62, 37.13], [2.74, 11.86, 37.0], [0.83, 10.16, 36.58], [0.79, 12.41, 36.42], [3.8, 11.5, 35.17], [2.78, 9.58, 35.02], [1.84, 12.06, 34.6], [0.84, 10.12, 34.44], [3.84, 9.22, 33.17], [3.8, 11.46, 33.1], [1.89, 9.75, 32.63], [1.77, 12.04, 32.41], [0.95, 11.12, 31.03], [3.87, 9.28, 31.13], [2.95, 11.7, 30.82], [2.0, 9.89, 30.37], [2.62, 14.18, 40.99], [2.64, 16.32, 40.82], [0.72, 14.67, 40.51], [3.62, 12.79, 40.55], [3.72, 16.07, 39.15], [2.69, 14.12, 38.91], [1.73, 16.62, 38.52], [0.75, 14.69, 38.4], [3.75, 13.79, 37.13], [3.71, 16.03, 37.0], [1.81, 14.33, 36.58], [1.77, 16.58, 36.42], [0.87, 15.67, 35.17], [3.76, 13.75, 35.02], [2.83, 16.21, 34.63], [1.81, 14.28, 34.44], [0.87, 13.4, 33.16], [0.89, 15.62, 33.11], [2.84, 13.93, 32.59], [2.84, 16.18, 32.55], [1.9, 15.44, 31.18], [0.89, 13.6, 31.01], [3.88, 16.02, 30.81], [2.86, 14.21, 30.39], [3.6, 1.67, 40.99], [3.62, 3.81, 40.82], [1.7, 2.16, 40.51], [0.68, 0.27, 40.55], [0.78, 3.56, 39.15], [3.67, 1.61, 38.91], [2.71, 4.11, 38.52], [1.73, 2.18, 38.4], [0.82, 1.28, 37.13], [0.78, 3.52, 37.0], [2.79, 1.82, 36.58], [2.74, 4.07, 36.42], [1.84, 3.16, 35.17], [0.82, 1.23, 35.02], [3.82, 3.71, 34.63], [2.8, 1.79, 34.49], [1.88, 0.88, 33.27], [1.9, 3.14, 33.09], [3.86, 1.44, 32.75], [3.88, 3.66, 32.51], [2.98, 2.77, 31.2], [1.91, 0.89, 31.23], [1.08, 3.34, 30.71], [3.91, 1.37, 30.71]], "relaxed_positions_A": [[1.96, 4.55, 7.75], [0.0, 0.17, 7.01], [0.01, 1.43, 9.13], [1.96, 2.78, 9.28], [1.96, 4.15, 11.23], [0.0, 0.04, 11.17], [0.0, 1.44, 13.16], [1.96, 2.78, 13.16], [1.96, 4.12, 15.12], [0.0, 0.0, 15.12], [0.0, 1.44, 17.07], [1.96, 2.78, 17.07], [1.96, 4.12, 19.03], [0.0, 0.0, 19.03], [0.0, 1.44, 20.98], [1.96, 2.78, 20.98], [1.96, 4.12, 22.94], [0.0, 0.0, 22.94], [3.89, 1.47, 24.9], [1.93, 2.85, 24.93], [1.88, 4.28, 26.86], [3.86, 16.63, 26.8], [3.72, 1.5, 28.62], [1.74, 2.83, 28.63], [1.96, 10.11, 7.75], [0.0, 5.73, 7.01], [0.01, 7.0, 9.13], [1.96, 8.34, 9.28], [1.96, 9.71, 11.23], [0.0, 5.6, 11.17], [0.0, 7.0, 13.16], [1.96, 8.34, 13.16], [1.96, 9.68, 15.12], [0.0, 5.56, 15.12], [0.0, 7.0, 17.07], [1.96, 8.34, 17.07], [1.96, 9.68, 19.03], [0.0, 5.56, 19.03], [0.0, 7.0, 20.98], [1.96, 8.34, 20.98], [1.96, 9.68, 22.94], [0.0, 5.56, 22.94], [0.01, 6.99, 24.91], [1.98, 8.3, 24.84], [2.09, 9.66, 26.72], [3.84, 5.73, 26.98], [-0.06, 7.22, 28.95], [1.84, 8.69, 28.9], [1.96, 15.67, 7.75], [0.0, 11.29, 7.01], [0.01, 12.56, 9.13], [1.96, 13.91, 9.28], [1.96, 15.27, 11.23], [0.0, 11.16, 11.17], [0.0, 12.56, 13.16], [1.96, 13.9, 13.16], [1.96, 15.24, 15.12], [0.0, 11.12, 15.12], [0.0, 12.56, 17.07], [1.96, 13.9, 17.07], [1.96, 15.24, 19.03], [0.0, 11.12, 19.03], [0.0, 12.56, 20.98], [1.96, 13.9, 20.98], [1.96, 15.24, 22.94], [0.0, 11.12, 22.94], [0.01, 12.57, 24.88], [1.95, 13.89, 24.89], [1.91, 15.22, 26.85], [0.13, 11.04, 26.78], [0.17, 12.31, 28.82], [2.14, 13.68, 28.64], [0.69, 5.82, 41.02], [0.7, 7.96, 40.86], [2.69, 6.31, 40.55], [1.68, 4.42, 40.58], [1.78, 7.71, 39.18], [0.75, 5.76, 38.94], [3.71, 8.26, 38.55], [2.72, 6.33, 38.44], [1.81, 5.42, 37.17], [1.78, 7.67, 37.04], [3.78, 5.97, 36.62], [3.74, 8.22, 36.46], [2.84, 7.31, 35.21], [1.82, 5.38, 35.06], [0.9, 7.84, 34.61], [3.79, 5.95, 34.49], [2.92, 5.0, 33.27], [2.87, 7.29, 33.06], [0.98, 5.53, 32.72], [0.91, 7.82, 32.39], [0.06, 6.78, 31.2], [2.97, 4.93, 31.17], [2.05, 7.19, 30.68], [1.04, 5.36, 30.66], [1.66, 9.99, 41.02], [1.68, 12.13, 40.86], [3.67, 10.48, 40.55], [2.66, 8.59, 40.58], [2.76, 11.88, 39.18], [1.73, 9.93, 38.94], [0.77, 12.43, 38.55], [3.7, 10.5, 38.44], [2.79, 9.6, 37.17], [2.75, 11.84, 37.04], [0.85, 10.14, 36.62], [0.81, 12.39, 36.46], [3.82, 11.48, 35.21], [2.8, 9.55, 35.06], [1.86, 12.02, 34.62], [0.85, 10.1, 34.48], [3.85, 9.19, 33.2], [3.81, 11.44, 33.12], [1.89, 9.71, 32.66], [1.79, 12.03, 32.45], [0.95, 11.16, 31.07], [3.83, 9.35, 31.18], [2.94, 11.72, 30.83], [1.95, 9.9, 30.41], [2.64, 14.16, 41.02], [2.66, 16.3, 40.86], [0.73, 14.65, 40.55], [3.64, 12.76, 40.58], [3.74, 16.05, 39.18], [2.71, 14.1, 38.94], [1.75, 16.6, 38.55], [0.77, 14.67, 38.44], [3.77, 13.77, 37.17], [3.73, 16.01, 37.04], [1.83, 14.31, 36.62], [1.78, 16.56, 36.46], [0.88, 15.65, 35.21], [3.77, 13.72, 35.06], [2.85, 16.19, 34.67], [1.83, 14.26, 34.48], [0.88, 13.37, 33.21], [0.87, 15.6, 33.14], [2.84, 13.89, 32.64], [2.84, 16.14, 32.58], [1.88, 15.38, 31.25], [0.89, 13.52, 31.04], [3.86, 15.93, 30.84], [2.83, 14.15, 30.41], [3.62, 1.65, 41.02], [3.64, 3.78, 40.86], [1.71, 2.13, 40.55], [0.7, 0.25, 40.58], [0.8, 3.54, 39.18], [3.69, 1.59, 38.94], [2.73, 4.09, 38.55], [1.74, 2.16, 38.44], [0.84, 1.25, 37.17], [0.8, 3.5, 37.04], [2.81, 1.8, 36.62], [2.76, 4.05, 36.46], [1.86, 3.14, 35.21], [0.84, 1.21, 35.06], [3.84, 3.67, 34.65], [2.81, 1.77, 34.53], [1.89, 0.85, 33.3], [1.89, 3.09, 33.11], [3.86, 1.38, 32.78], [3.86, 3.62, 32.5], [2.98, 2.71, 31.21], [1.87, 0.8, 31.26], [1.09, 3.32, 30.74], [3.87, 1.3, 30.72]], "largest_force_eV_per_A": 0.039}, "run_times": ["structure search with the learned potential PET-MAD and D3 (168 atoms): 338 s on 16 vCPUs (AMD EPYC).", "r²SCAN+rVV10 potentials and edges of a bulk crystal in our DFT code (4 atoms): 7 s on 16 vCPUs (Intel Xeon).", "HSE06 band edges of a bulk crystal in our DFT code (4 atoms): 6 s on 16 vCPUs (AMD EPYC).", "r²SCAN+rVV10 relaxation of a slab in our DFT code, 5 runs (72 to 168 atoms): 83 to 1,028 s each on 16 vCPUs (Intel Xeon).", "r²SCAN+rVV10 single point of a slab in our DFT code, 5 runs (72 to 168 atoms): 122 to 513 s each on 16 vCPUs (Intel Xeon)."]}